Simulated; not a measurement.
{"material": "Cc Ga₂S₃(010) on P3₁21 Te(10-10)", "family": "junctions of semiconductors and insulators", "design": {"substrate": "Te", "film": "Ga2S3", "fit": 1}, "method": "One abrupt interface between two stoichiometric slabs in vacuum, at 0 K, with the film strained to the substrate. Indices are on the axes of each space group's standard setting. Each crystal was relaxed beforehand in r²SCAN+rVV10 in VASP. The learned potential PET-MAD ranked its faces and endings, and with D3 chose the arrangement, and but for magnetic metals and some other magnets set the film's thinning and inner displacements and each slab's far face, which DFT holds as they are. r²SCAN+rVV10 in our DFT code (PAW, 480 eV, dipole correction) relaxed up to 6 Å on each side of the interface, and the same atoms of each slab alone, for up to three pairs of endings. The values are those of the pair with the highest work of separation less the cost of its two cuts, which is the potential's less what the bare slabs gain in DFT. That pair's bare film is then compared, by its shape, with a table, made once beforehand, of the substrates that this library's calculations relaxed for the same cut of its face. Here the most like of them lies clearly above the lowest in a cell that tiles this one, of those with no more paired anions. So the film is also started from that lowest slab, strained to fit, and relaxed and run in the same way as the search's. It ends 0.23 J/m² lower, so the work of separation, the film's bare levels and the dipole are that film's. The field that carries the film's band edges to the interface in the joined cell is still fitted with the search's own film. Band edges are those of the unstrained bulk crystals in HSE06, plus any spin–orbit shift, lined up by the atoms' potentials in each slab's middle, and followed to the interface along any field there. The spin–orbit shifts of Te are HSE06's own, on that build. They're how far the whole zone's edges move, against the mean potential, when the coupling is turned on. The spin–orbit shifts of Ga₂S₃ are from r²SCAN in VASP.", "check_against_measurements": {"summary": "The valence offsets were compared with published measurements on 103 pairs, whatever face was measured, and the conduction offsets on 40, many of them derived from measured gaps. They were 0.91 and 0.93 eV off (root mean square). Half of the valence offsets were within 0.38 eV, but 19 missed by over 1 eV, and the worst by 3.9 eV. Sorted afterwards, those with a face that is said to be made neutral by a partly filled plane, or with a warning of a field, did no better than predicting no change, and those with a gap of over 6 eV were about 1.2 eV off. The work and the dipole are unchecked. About a fifth of the library was added after this comparison: most of its magnets, ordered alloys and semimetals, every crystal of over 24 atoms, and those with Pr, Nd or a noble gas.", "properties": {"valence offset": {"bar": "missed, with a mean error in a change of 0.92 eV, against a bar of 0.35 and 1.76 for predicting no change", "least_change_taken_as_resolved": "0.95 eV"}, "conduction offset": {"bar": "missed, with a mean error in a change of 0.70 eV, against a bar of 0.35 and 1.42 for predicting no change", "least_change_taken_as_resolved": "0.95 eV"}}}, "known_limit": "Our DFT code often warns that a k-mesh, which is shifted off Γ, lacks the crystal's symmetry. For 107 bulk crystals with that warning, the HSE06 gaps were within 0.1 eV of VASP's. Its effect on the slabs is untested.", "warnings": ["Nothing tests how far the two crystals would react in time, or whether this interface could be grown. Other faces, endings or oxygen contents can give very different values."], "caution": "Some of these results are doubtful; see the notes after them.", "substrate": {"formula": "Te", "space_group": "P3_121", "lattice_lengths_A": [4.467, 4.467, 5.95], "face": "(10-10)", "cells_in_the_ending": 1, "outer_planes_before_relaxing": "Te, Te at 1.0 Å, Te at 2.1 Å", "hse06_gap_eV": 0.36, "r2scan_rvv10_gap_without_spin_orbit_coupling_eV": 0.34, "spin_orbit_coupling_included": true, "bare_ionisation_energy_eV": 4.66, "bare_electron_affinity_eV": 4.3}, "film": {"formula": "Ga2S3", "space_group": "Cc", "lattice_lengths_A": [11.11, 6.403, 7.027], "face": "(010)", "cells_in_the_ending": 1, "outer_planes_before_relaxing": "GaS, GaS₂ at 2.1 Å (the cut goes through a plane of Ga₂S₃, and leaves it partly filled, with GaS)", "on_the_relaxed_bare_face": "each element's outermost atom lies at a depth of 0.0 Å for S and 1.0 Å for Ga", "note": "The lattice lengths are the unstrained crystal's, and the bare levels the strained film's.", "hse06_gap_eV": 2.98, "r2scan_rvv10_gap_without_spin_orbit_coupling_eV": 2.33, "spin_orbit_coupling_included": true, "bare_ionisation_energy_eV": 7.1, "bare_electron_affinity_eV": 4.12}, "fit": "2 cells of Ga₂S₃(010) on 5 of Te(10-10), with [100] along [2-423], in 132.9 Å² and 210 atoms; the film is strained by +4.5% and −4.9% in the plane and +0.7% along its normal", "values": {"valence_offset_eV": null, "conduction_offset_eV": null, "work_of_separation_J_per_m2": null, "shortest_distance_across_A": null, "interface_dipole_eV": null, "alignment": null}, "standard_errors": {}, "definitions": {"valence_offset_eV": "The film's valence edge less the substrate's.", "conduction_offset_eV": "The film's conduction edge less the substrate's.", "work_of_separation_J_per_m2": "The energy to part the interface into two relaxed slabs, with the film still strained.", "shortest_distance_across_A": "The shortest distance between an atom of the substrate and one of the film.", "interface_dipole_eV": "How far joining raises the film's levels against the substrate's, from where a common vacuum level puts them."}, "search": ["Te ends, before relaxing and in one cell of its face, in Te, Te at 1.0 Å, Te at 2.1 Å", "Ga₂S₃ ends, before relaxing and in one cell of its face, in GaS, GaS₂ at 2.1 Å (the cut goes through a plane of Ga₂S₃, and leaves it partly filled, with GaS)"], "other_endings": [], "bonding": null, "structure": {"cell_A": [[-8.933, 5.95, 0.0], [-4.467, -11.901, 0.0], [0.0, 0.0, 57.6]], "symbols": "Te Te Te Te Te Te Te Te Te Te Te Te Te Te Te Te Te Te Te Te Te Te Te Te Te Te Te Te Te Te Te Te Te Te Te Te Te Te Te Te Te Te Te Te Te Te Te Te Te Te Te Te Te Te Te Te Te Te Te Te Te Te Te Te Te Te Te Te Te Te Te Te Te Te Te Te Te Te Te Te Te Te Te Te Te Te Te Te Te Te S Ga S S Ga Ga S S S Ga Ga S S S Ga Ga S S S Ga Ga S S S Ga Ga S S S Ga Ga S S S Ga Ga S S S Ga Ga S S S Ga Ga S S S Ga Ga S S S Ga Ga S S Ga S S Ga S S Ga Ga S S S Ga Ga S S S Ga Ga S S S Ga Ga S S S Ga Ga S S S Ga Ga S S S Ga Ga S S S Ga Ga S S S Ga Ga S S S Ga Ga S S S Ga Ga S S Ga S", "substrate_atoms": 90, "positions_from_the_learned_potential_A": [[-6.18, -6.06, 6.52], [-7.86, -4.05, 7.43], [-6.12, -2.07, 8.54], [-8.36, -5.96, 10.44], [-5.65, -3.97, 11.45], [-8.34, -1.98, 12.48], [-6.11, -5.95, 14.29], [-7.88, -3.97, 15.32], [-6.11, -1.98, 16.35], [-8.34, -5.95, 18.16], [-5.65, -3.97, 19.19], [-8.34, -1.98, 20.22], [-6.11, -5.95, 22.03], [-7.88, -3.97, 23.06], [-6.17, -1.97, 24.07], [-8.25, -5.96, 25.95], [-5.73, -3.88, 27.08], [-8.46, -1.98, 28.19], [-6.18, -0.11, 6.52], [-7.86, 1.9, 7.43], [-6.12, 3.88, 8.54], [-8.36, -0.01, 10.44], [-5.65, 1.98, 11.45], [-8.34, 3.97, 12.48], [-6.11, 0.0, 14.29], [-7.88, 1.98, 15.32], [-6.11, 3.97, 16.35], [-8.34, 0.0, 18.16], [-5.65, 1.98, 19.19], [-8.34, 3.97, 20.22], [-6.11, 0.0, 22.03], [-7.88, 1.98, 23.06], [-6.11, 3.98, 24.06], [-8.39, 0.08, 26.21], [-5.95, 2.16, 27.21], [-8.54, 4.14, 28.09], [-10.65, -0.11, 6.52], [-3.4, -4.05, 7.43], [-1.65, -2.07, 8.54], [-3.89, -5.96, 10.44], [-10.12, 1.98, 11.45], [-3.87, -1.98, 12.48], [-10.57, 0.0, 14.29], [-3.42, -3.97, 15.32], [-1.64, -1.98, 16.35], [-3.87, -5.95, 18.16], [-10.12, 1.98, 19.19], [-3.87, -1.98, 20.22], [-10.57, 0.0, 22.03], [-3.42, -3.97, 23.06], [-1.67, -1.95, 24.13], [-3.94, -5.65, 25.78], [-10.18, 2.14, 27.09], [-4.04, -1.9, 28.15], [-1.72, -0.11, 6.52], [-3.4, 1.9, 7.43], [-6.12, -8.02, 8.54], [-3.89, -0.01, 10.44], [-5.65, -9.92, 11.45], [-8.34, -7.93, 12.48], [-1.64, 0.0, 14.29], [-3.42, 1.98, 15.32], [-6.11, -7.93, 16.35], [-3.87, 0.0, 18.16], [-5.65, -9.92, 19.19], [-8.34, -7.93, 20.22], [-1.64, -0.0, 22.03], [-3.42, 1.98, 23.06], [-6.12, -7.94, 24.05], [-4.13, 0.04, 26.17], [-5.98, -10.07, 26.89], [-8.29, -7.95, 28.02], [-10.65, -6.06, 6.52], [-12.33, -4.05, 7.43], [-10.58, -2.07, 8.54], [-12.83, -5.96, 10.44], [-10.12, -3.97, 11.45], [-3.87, -7.93, 12.48], [-10.57, -5.95, 14.29], [-12.35, -3.97, 15.32], [-10.57, -1.98, 16.35], [-12.81, -5.95, 18.16], [-10.12, -3.97, 19.19], [-3.87, -7.93, 20.22], [-10.57, -5.95, 22.03], [-12.35, -3.97, 23.06], [-10.58, -1.96, 24.08], [-12.93, -5.94, 25.93], [-9.97, -4.01, 27.03], [-3.96, -8.13, 27.36], [-9.65, -4.89, 51.08], [-11.45, -5.64, 50.19], [-1.81, 0.89, 48.96], [-8.07, 4.51, 49.49], [-9.6, -4.12, 48.9], [-13.22, -5.86, 47.99], [-5.69, -7.65, 47.75], [-1.97, -2.77, 47.73], [-11.95, -3.99, 48.59], [-6.74, -9.48, 47.33], [-1.7, -2.05, 45.69], [-6.3, 3.84, 45.77], [-3.6, 1.59, 45.84], [-0.32, -0.12, 45.75], [-5.38, -7.05, 45.61], [-11.0, 0.38, 44.69], [-10.39, -4.54, 44.57], [-4.38, -8.69, 44.53], [-9.63, 2.26, 44.44], [-11.76, -6.44, 44.51], [-3.96, -7.93, 42.52], [-1.85, 0.83, 42.54], [-7.76, 4.69, 42.51], [-2.59, -6.03, 42.47], [-9.89, -4.08, 42.34], [-13.24, -5.57, 41.47], [-5.93, -7.52, 41.34], [-2.18, -2.75, 41.31], [-11.9, -3.63, 41.28], [-7.31, -9.42, 41.29], [-1.73, -1.98, 39.3], [-6.32, 3.8, 39.31], [-3.29, 1.71, 39.28], [-0.35, -0.07, 39.25], [-5.43, -7.05, 39.12], [-11.01, 0.38, 38.25], [-10.4, -4.54, 38.11], [-4.41, -8.7, 38.08], [-9.67, 2.32, 38.05], [-11.78, -6.44, 38.07], [-3.94, -7.9, 36.08], [-1.75, 0.73, 36.22], [-7.72, 4.67, 36.07], [-2.54, -6.02, 36.01], [-9.88, -4.09, 35.88], [-13.17, -5.56, 34.98], [-5.93, -7.58, 34.91], [-2.39, -2.87, 34.78], [-11.88, -3.59, 34.83], [-7.24, -9.49, 35.05], [-1.07, -2.08, 33.27], [-6.32, 3.31, 31.5], [-3.24, 1.54, 33.11], [-8.96, 5.71, 32.85], [-5.27, -7.15, 32.7], [-2.25, -5.52, 31.94], [-4.59, -8.86, 31.4], [-9.75, 2.34, 31.61], [-3.83, -7.54, 29.87], [-2.62, -5.77, 29.71], [-2.95, -1.92, 51.08], [-4.75, -2.67, 50.19], [-8.51, -2.08, 48.96], [-5.84, -4.42, 49.49], [-2.9, -1.14, 48.9], [-6.52, -2.89, 47.99], [-7.92, 1.28, 47.75], [-8.67, -5.75, 47.73], [-5.25, -1.02, 48.59], [-8.98, -0.55, 47.33], [-8.4, -5.02, 45.69], [-4.07, -5.08, 45.77], [-10.3, -1.38, 45.84], [-7.02, -3.09, 45.75], [-7.62, 1.88, 45.61], [-8.77, -8.55, 44.69], [-3.69, -1.57, 44.57], [-6.61, 0.23, 44.53], [-7.39, -6.67, 44.44], [-5.06, -3.46, 44.51], [-6.19, 1.0, 42.52], [-8.55, -2.15, 42.54], [-5.53, -4.24, 42.51], [-4.82, 2.9, 42.47], [-3.19, -1.1, 42.34], [-6.54, -2.59, 41.47], [-8.17, 1.41, 41.34], [-8.88, -5.73, 41.31], [-5.2, -0.66, 41.28], [-9.54, -0.49, 41.29], [-8.43, -4.95, 39.3], [-4.09, -5.12, 39.31], [-9.99, -1.26, 39.28], [-7.05, -3.05, 39.25], [-7.66, 1.87, 39.12], [-8.77, -8.54, 38.25], [-3.7, -1.57, 38.11], [-6.64, 0.23, 38.08], [-7.44, -6.61, 38.05], [-5.08, -3.47, 38.07], [-6.18, 0.96, 36.04], [-8.53, -2.19, 36.09], [-5.52, -4.26, 36.08], [-4.81, 2.88, 36.05], [-3.16, -1.12, 35.9], [-6.52, -2.64, 34.95], [-8.05, 1.32, 34.63], [-9.19, -5.88, 34.75], [-5.18, -0.69, 34.83], [-9.52, -0.57, 34.78], [-7.92, -5.07, 33.21], [-4.19, -5.23, 32.98], [-9.85, -1.2, 32.69], [-7.0, -3.15, 32.81], [-7.68, 1.48, 32.3], [-8.46, -8.77, 31.82], [-6.96, -0.06, 30.82], [-7.39, -6.69, 31.67], [-5.77, 1.59, 29.98], [-3.54, 1.86, 29.92]], "relaxed_positions_A": [[-6.18, -6.06, 6.52], [-7.86, -4.05, 7.43], [-6.12, -2.07, 8.54], [-8.36, -5.96, 10.44], [-5.65, -3.97, 11.45], [-8.34, -1.98, 12.48], [-6.11, -5.95, 14.29], [-7.88, -3.97, 15.32], [-6.11, -1.98, 16.35], [-8.34, -5.95, 18.16], [-5.65, -3.97, 19.19], [-8.34, -1.98, 20.22], [-6.11, -5.95, 22.03], [-7.88, -3.97, 23.06], [-6.15, -1.98, 24.08], [-8.29, -5.96, 25.93], [-5.75, -3.91, 27.04], [-8.48, -1.95, 28.16], [-6.18, -0.11, 6.52], [-7.86, 1.9, 7.43], [-6.12, 3.88, 8.54], [-8.36, -0.01, 10.44], [-5.65, 1.98, 11.45], [-8.34, 3.97, 12.48], [-6.11, 0.0, 14.29], [-7.88, 1.98, 15.32], [-6.11, 3.97, 16.35], [-8.34, 0.0, 18.16], [-5.65, 1.98, 19.19], [-8.34, 3.97, 20.22], [-6.11, 0.0, 22.03], [-7.88, 1.98, 23.06], [-6.11, 3.99, 24.06], [-8.37, 0.05, 26.17], [-5.88, 2.15, 27.16], [-8.53, 4.11, 28.04], [-10.65, -0.11, 6.52], [-3.4, -4.05, 7.43], [-1.65, -2.07, 8.54], [-3.89, -5.96, 10.44], [-10.12, 1.98, 11.45], [-3.87, -1.98, 12.48], [-10.57, 0.0, 14.29], [-3.42, -3.97, 15.32], [-1.64, -1.98, 16.35], [-3.87, -5.95, 18.16], [-10.12, 1.98, 19.19], [-3.87, -1.98, 20.22], [-10.57, 0.0, 22.03], [-3.42, -3.97, 23.06], [-1.65, -1.96, 24.13], [-3.98, -5.7, 25.76], [-10.17, 2.08, 27.04], [-4.07, -1.92, 28.15], [-1.72, -0.11, 6.52], [-3.4, 1.9, 7.43], [-6.12, -8.02, 8.54], [-3.89, -0.01, 10.44], [-5.65, -9.92, 11.45], [-8.34, -7.93, 12.48], [-1.64, 0.0, 14.29], [-3.42, 1.98, 15.32], [-6.11, -7.93, 16.35], [-3.87, 0.0, 18.16], [-5.65, -9.92, 19.19], [-8.34, -7.93, 20.22], [-1.64, 0.0, 22.03], [-3.42, 1.98, 23.06], [-6.12, -7.94, 24.05], [-4.09, 0.01, 26.18], [-5.97, -10.07, 26.84], [-8.3, -7.93, 28.02], [-10.65, -6.06, 6.52], [-12.33, -4.05, 7.43], [-10.58, -2.07, 8.54], [-12.83, -5.96, 10.44], [-10.12, -3.97, 11.45], [-3.87, -7.93, 12.48], [-10.57, -5.95, 14.29], [-12.35, -3.97, 15.32], [-10.57, -1.98, 16.35], [-12.81, -5.95, 18.16], [-10.12, -3.97, 19.19], [-3.87, -7.93, 20.22], [-10.57, -5.95, 22.03], [-12.35, -3.97, 23.06], [-10.58, -1.98, 24.07], [-12.93, -5.97, 25.91], [-9.99, -3.99, 27.0], [-3.96, -8.13, 27.38], [-9.65, -4.9, 51.07], [-11.45, -5.65, 50.18], [-1.81, 0.89, 48.95], [-8.06, 4.5, 49.48], [-9.59, -4.12, 48.9], [-13.22, -5.87, 47.98], [-5.68, -7.66, 47.74], [-1.96, -2.78, 47.72], [-11.94, -4.0, 48.58], [-6.74, -9.49, 47.32], [-1.69, -2.05, 45.68], [-6.3, 3.83, 45.76], [-3.59, 1.59, 45.84], [-0.31, -0.13, 45.74], [-5.38, -7.05, 45.6], [-11.0, 0.37, 44.68], [-10.38, -4.55, 44.56], [-4.37, -8.7, 44.52], [-9.62, 2.25, 44.44], [-11.75, -6.45, 44.5], [-3.95, -7.94, 42.51], [-1.85, 0.82, 42.53], [-7.75, 4.68, 42.5], [-2.58, -6.03, 42.47], [-9.89, -4.09, 42.33], [-13.23, -5.58, 41.46], [-5.93, -7.53, 41.33], [-2.17, -2.76, 41.3], [-11.9, -3.64, 41.27], [-7.3, -9.43, 41.29], [-1.72, -1.99, 39.29], [-6.31, 3.8, 39.3], [-3.29, 1.7, 39.27], [-0.35, -0.08, 39.24], [-5.42, -7.06, 39.11], [-11.0, 0.37, 38.24], [-10.39, -4.55, 38.1], [-4.4, -8.71, 38.07], [-9.67, 2.31, 38.04], [-11.77, -6.45, 38.06], [-3.93, -7.91, 36.08], [-1.75, 0.73, 36.2], [-7.71, 4.67, 36.05], [-2.54, -6.04, 36.0], [-9.88, -4.09, 35.88], [-13.17, -5.57, 34.98], [-5.92, -7.59, 34.9], [-2.37, -2.87, 34.78], [-11.88, -3.59, 34.82], [-7.23, -9.49, 35.05], [-1.06, -2.07, 33.27], [-6.31, 3.28, 31.49], [-3.22, 1.54, 33.09], [-8.94, 5.71, 32.83], [-5.26, -7.15, 32.7], [-2.23, -5.51, 31.94], [-4.6, -8.86, 31.37], [-9.74, 2.34, 31.61], [-3.83, -7.49, 29.9], [-2.61, -5.75, 29.69], [-2.95, -1.93, 51.07], [-4.75, -2.68, 50.18], [-8.51, -2.09, 48.95], [-5.83, -4.42, 49.48], [-2.89, -1.15, 48.9], [-6.52, -2.9, 47.98], [-7.91, 1.27, 47.74], [-8.66, -5.75, 47.72], [-5.24, -1.03, 48.58], [-8.97, -0.56, 47.32], [-8.39, -5.03, 45.68], [-4.06, -5.09, 45.76], [-10.29, -1.39, 45.84], [-7.01, -3.1, 45.74], [-7.61, 1.87, 45.6], [-8.76, -8.56, 44.68], [-3.68, -1.58, 44.56], [-6.6, 0.23, 44.52], [-7.39, -6.67, 44.44], [-5.05, -3.47, 44.5], [-6.19, 0.99, 42.51], [-8.55, -2.15, 42.53], [-5.52, -4.25, 42.5], [-4.81, 2.89, 42.47], [-3.19, -1.11, 42.33], [-6.53, -2.6, 41.46], [-8.16, 1.4, 41.33], [-8.87, -5.73, 41.3], [-5.2, -0.66, 41.27], [-9.54, -0.5, 41.29], [-8.42, -4.96, 39.29], [-4.08, -5.13, 39.3], [-9.99, -1.27, 39.27], [-7.05, -3.06, 39.24], [-7.65, 1.86, 39.11], [-8.77, -8.55, 38.24], [-3.69, -1.58, 38.1], [-6.64, 0.22, 38.07], [-7.43, -6.61, 38.04], [-5.07, -3.48, 38.06], [-6.16, 0.96, 36.04], [-8.53, -2.19, 36.08], [-5.51, -4.26, 36.06], [-4.81, 2.87, 36.04], [-3.15, -1.12, 35.9], [-6.51, -2.64, 34.95], [-8.04, 1.3, 34.62], [-9.2, -5.88, 34.74], [-5.17, -0.7, 34.82], [-9.53, -0.59, 34.78], [-7.91, -5.07, 33.22], [-4.2, -5.22, 32.93], [-9.85, -1.2, 32.68], [-6.98, -3.17, 32.81], [-7.7, 1.45, 32.31], [-8.43, -8.75, 31.82], [-6.97, -0.08, 30.81], [-7.39, -6.68, 31.66], [-5.73, 1.56, 30.03], [-3.52, 1.87, 29.91]], "largest_force_eV_per_A": 0.075}, "notes_on_the_results": {"warnings": ["Ga₂S₃'s bare levels, and so the dipole, are those of its partly filled plane, and may be far from a real surface's. So may the line-up, where the crystals hardly bond.", "The joined cell has rearranged, moving an atom of S in Ga₂S₃ by 1.7 Å, and another search could end elsewhere.", "Alone, the slab of Ga₂S₃ has rearranged, moving an atom of S by 3.6 Å. Its bare levels are that slab's, and the work is measured against it.", "The joined cell is the search's own, and wasn't started again from the lower bare film, so it may not be the lowest. A lower one would have a higher work, and could have another line-up and dipole.", "The comparison with measurements had each search's own bare slabs and joined cell, so it doesn't test a work that is found this way.", "The comparison with measurements had no search of the whole zone, and took every spin–orbit shift from r²SCAN, so it doesn't test how the edges of Te are found here."], "why_null": "Values of valence_offset_eV, conduction_offset_eV, work_of_separation_J_per_m2, interface_dipole_eV, alignment, shortest_distance_across_A and bonding that aren't known to be sound are left out."}, "run_times": ["structure search with the learned potential PET-MAD and D3 (210 atoms): 782 s on 16 vCPUs (AMD EPYC).", "r²SCAN+rVV10 potentials and edges of a bulk crystal in our DFT code, 2 runs (3 to 10 atoms): 4 to 16 s each on 16 vCPUs (AMD EPYC, Intel Xeon).", "HSE06 band edges of a bulk crystal in our DFT code, 2 runs (3 to 10 atoms): 7 to 13 s each on 16 vCPUs (AMD EPYC).", "r²SCAN+rVV10 relaxation of a slab in our DFT code, 3 runs (90 to 210 atoms): 147 to 1,012 s each on 16 vCPUs (Intel Xeon).", "r²SCAN+rVV10 single point of a slab in our DFT code, 3 runs (90 to 210 atoms): 69 to 350 s each on 16 vCPUs (Intel Xeon).", "r²SCAN+rVV10 relaxation of the film that starts from the table's slab in our DFT code (120 atoms): 304 s on 16 vCPUs (Intel Xeon).", "r²SCAN+rVV10 single point of the film that starts from the table's slab in our DFT code (120 atoms): 119 s on 16 vCPUs (Intel Xeon).", "HSE06 band edges of Te, at listed points and over the zone, in our DFT code (3 atoms): 18 s on 16 vCPUs (AMD EPYC).", "HSE06 band edges of Te over the zone, without and with spin–orbit coupling, each started from r²SCAN, in our DFT code (3 atoms): 130 s on 16 vCPUs (Intel Xeon).", "HSE06 band edges of Ga₂S₃, at listed points and over the zone, in our DFT code (10 atoms): 22 s on 16 vCPUs (AMD EPYC)."]}